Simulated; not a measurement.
{"reaction": "MoF6 + N2H4 → Mo(NH2NH)F5 + HF", "what": "Protolysis in the gas: the NH2NH of N2H4 takes the place of F on Mo, and that leaves with its H.", "about": "One reaction of two uncharged molecules in the gas. The first is a precursor for atomic layer or chemical vapour deposition, a fragment of one or the product of its earlier exchanges, and the other a co-reactant, etchant, by-product or radical that it may meet. Such reactions run where doses overlap, and are only analogues of those on a surface. The reaction was listed by rule, so the same pair may react faster in another way, and its molecules may never have been made. Each is taken as a monomer, though some, such as BH3 and many of Al's, dimerise. Formulas show which atoms are joined, and no multiple bonds.", "method": {"program": "PySCF 2.15.1, in Gaussian basis sets with density fitting. Elements beyond Kr have scalar-relativistic core potentials, and lighter ones no relativity.", "search": "The learned potential OrbMol-v2 searched each molecule's shapes, conformers and spins. It sought the path from random guesses with the bonds half made, and by drawing the free molecules together, and followed each saddle down on both sides. Isomers of one complex are taken to interconvert freely.", "structures": "The lowest few forms of each molecule and the lowest path's saddles were relaxed in ωB97X-D3(BJ), in def2-TZVP with def2-SVP on C and H. So were that path's intermediates, and the reactants' complex and the deepest one where the potential binds them by over 34 kJ/mol, in one whole spin. That functional also gave the harmonic vibrations (by finite differences), the dipoles, the Mayer bond orders and the Hirshfeld charges, whose free atoms are spherical, spin-restricted Hartree–Fock ones.", "energies": "Single points on those structures in def2-TZVPD, with no counterpoise correction. ωB97M-V is the main method, and each molecule has the spin that is lowest in it. Open shells are unrestricted, and so is a singlet saddle, pair's complex or molecule with a partly filled d shell, where ωB97X-D3(BJ) finds that lower. Those states were tested for stability only in that functional, from which the others start. The d⁰ molecules of Cr, Ru and Os were tested too, unless a doubt says otherwise, but are taken as open shells only where all four functionals prefer that by 8 kJ/mol or more, since exact exchange favours it. Other singlet molecules are restricted and untested. r²SCAN has no exact exchange, and usually puts barriers too low. Spin–orbit coupling is left out, but for the levels of free O, OH and halogen atoms, which are from separate first-order PBE0 runs in our DFT code.", "CCSD(T)": "On restricted Hartree–Fock orbitals with a frozen core, in def2-TZVPP, plus MP2's change on going to def2-QZVPP. It isn't extrapolated to a complete basis. Transition metals' outer s and p shells, and the d shells of Ga to Br and In to I, are correlated in these valence bases with no counterpoise correction, which overbinds their saddles and complexes (by up to 26 kJ/mol, or 39%, in a few tests in MP2).", "thermal_terms": "Ideal gases at 1 bar, of rigid rotors with unscaled harmonic vibrations, each in one conformer. The entropy of modes under about 100 cm⁻¹ is damped by Grimme's formula. All the methods share these terms.", "rates": "Transition-state theory from the free reactants over each saddle, with Eckart's tunnelling. That is in series with their meeting, as hard spheres 5 Å across, and with the products' parting, by detailed balance with such a meeting (or for a single product, with its falling apart at kT/h). They're forward rates, in the limit of high pressure, with any complex in a steady state. An error of 10 kJ/mol changes one eightfold at 300 °C. The shared entropies' error can be tenfold too, and isn't in the spread."}, "known_errors": ["Against measurements on small molecules, ωB97M-V missed three of our five marks. Its reaction enthalpies are off by 7 kJ/mol on average (8%) in 27 cases with no transition metal, which passed, and by 20 (24%) in 14 with one, which missed. Its 16 rates of abstraction are off threefold on average, which passed. Its 12 other rates are off twentyfold, and their changes between like cases by 106%, which missed. The worst are its only two of transition metals: Ti(NMe2)4 with NH3 is ten million times too slow, for no known reason, and Fe(CO)4 with H2, which changes spin, 20,000 times too fast. Its 20 activation energies are off by 7 kJ/mol (42%), which missed. In that order CCSD(T), which lacks that Ti case, is off by 6%, 16%, elevenfold, eightfold and 21%. Four more cases have no calculated rate. Nearly all the rates are of silanes and germanes, and none is of Mo, W, Ru, Rh or Ir, nor of an exchange between centres, a silylation, an addition to an oxo or a transfer of O.", "In 47 random cases with a rate, most of them small, a separate search from other random starts gave one over ten times higher in 1 (2%), by 300,000 times, and over ten times lower in 2.", "DFT refines only the potential's lowest saddle for a stage, unless that fails. "], "molecules": {"MoF6": {"spin": "singlet", "reacting_bonds": ["Mo–F 1.82 Å, order 0.97"], "charges_e": ["Mo +1.15"], "dipole_D": 0.0, "symmetry_number": 24}, "N2H4": {"spin": "singlet", "reacting_bonds": ["H–N 1.02 Å, order 0.99"], "dipole_D": 2.04, "symmetry_number": 2}, "Mo(NH2NH)F5": {"spin": "singlet", "reacting_bonds": ["Mo–N 2.01 Å, order 0.97; summed over that group's 2 donor atoms, 1.60"], "charges_e": ["Mo +1.00"], "dipole_D": 6.46, "symmetry_number": 1}, "HF": {"spin": "singlet", "reacting_bonds": ["H–F 0.93 Å, order 0.97"], "dipole_D": 1.9, "symmetry_number": 1}}, "reaction_enthalpy_at_298_K_kJ_mol": {"ωB97M-V": -34.9, "PW6B95-D3(BJ)": -40.7, "PBE0-D3(BJ)": -35.3, "r²SCAN-D4": -21.0, "CCSD(T)": -54.6, "range": "33.6 kJ/mol, 90% of their mean size", "signs": "agree"}, "of_which_zero_point_kJ_mol": -3.6, "reaction_entropy_at_298_K_J_mol_K": -15.2, "ωB97M-V_reaction_free_energy_at_1_bar_kJ_mol": {"100 °C": -29.3, "200 °C": -28.0, "300 °C": -27.0, "400 °C": -26.2}, "paths": [{"whole_spin": "singlet", "tries": 248, "path": "The lowest found. A lower one may exist.", "stages": [{"saddle_between": "the reactants' complex and the products' complex, by descents in DFT", "imaginary_mode_cm-1": "186i", "enthalpy_over_the_free_reactants_at_298_K_kJ_mol": {"ωB97M-V": 29.1, "PW6B95-D3(BJ)": 18.8, "PBE0-D3(BJ)": 19.4, "r²SCAN-D4": 12.9, "CCSD(T)": 18.0, "range": "16.2 kJ/mol, 82% of their mean size", "signs": "agree"}, "of_which_zero_point_kJ_mol": 2.4, "entropy_at_298_K_J_mol_K": -163.7, "parting": ["Mo–F 2.46 Å, order 0.35", "H–N 1.50 Å, order 0.20"], "forming": ["Mo–N 2.10 Å, order 0.92; summed over that group's 2 donor atoms, 1.03", "H–F 1.01 Å, order 0.74"], "charge_on_the_first_reactants_atoms_e": -0.17, "structure_Å": "Mo 0.00 0.00 0.00; F -1.73 0.37 -0.48; F -0.75 -1.37 0.94; F 0.11 -0.89 -1.59; F 0.03 1.85 -0.17; F 0.78 0.41 1.61; F 1.68 -1.77 0.33; N 2.68 1.44 -0.17; H 2.89 1.29 0.80; H 2.15 2.31 -0.26; N 1.96 0.37 -0.66; H 1.94 0.42 -1.68; H 2.18 -1.01 -0.12"}], "lowest_complexes_found": [{"what": "the reactants' complex", "enthalpy_over_the_free_reactants_at_298_K_kJ_mol": {"ωB97M-V": -77.4, "PW6B95-D3(BJ)": -83.7, "PBE0-D3(BJ)": -79.0, "r²SCAN-D4": -87.9, "range": "10.5 kJ/mol, 13% of their mean size", "signs": "agree"}, "entropy_at_298_K_J_mol_K": -165.3, "parting": ["Mo–F 1.86 Å, order 0.92", "H–N 1.02 Å, order 0.94"], "forming": ["Mo–N 2.26 Å, order 0.65; summed over that group's 2 donor atoms, 0.72", "H–F 2.17 Å, order 0.00"], "charge_on_the_first_reactants_atoms_e": -0.3}, {"what": "the products' complex", "enthalpy_over_the_free_reactants_at_298_K_kJ_mol": {"ωB97M-V": -78.8, "PW6B95-D3(BJ)": -81.9, "PBE0-D3(BJ)": -78.7, "r²SCAN-D4": -66.3, "range": "15.6 kJ/mol, 20% of their mean size", "signs": "agree"}, "entropy_at_298_K_J_mol_K": -138.5, "parting": ["Mo–F 3.72 Å, order 0.00", "H–N 3.81 Å, order 0.00"], "forming": ["Mo–N 2.01 Å, order 1.00; summed over that group's 2 donor atoms, 1.67", "H–F 0.95 Å, order 0.89"], "charge_on_the_first_reactants_atoms_e": -0.36}]}], "rates": {"°C": [100, 200, 300, 400], "log10_rate_constant_cm3_per_molecule_and_s": {"ωB97M-V": [-19.0, -18.0, -17.2, -16.7], "PW6B95-D3(BJ)": [-17.6, -16.8, -16.3, -15.9], "PBE0-D3(BJ)": [-17.7, -16.9, -16.3, -15.9], "r²SCAN-D4": [-16.7, -16.2, -15.7, -15.4], "CCSD(T)": [-17.5, -16.7, -16.2, -15.8], "range": [2.3, 1.8, 1.5, 1.3]}, "ωB97M-V_log10_chance_per_collision": [-9.6, -8.6, -7.9, -7.4], "ωB97M-V_limited_at_300_°C_by": "a saddle", "ωB97M-V_tunnelling_factor_at_the_highest_saddle": [1.0, 1.0, 1.0, 1.0]}, "run_times": ["search over shapes, conformers and spins, with the learned potential OrbMol-v2, 4 runs (2 to 11 atoms): 12 to 39 s each on 4 vCPUs (AMD EPYC).", "ωB97X-D3(BJ) relaxations and vibrations, and single points in four functionals, in PySCF, 2 runs (7 to 11 atoms): 222 to 1,437 s each on 8 vCPUs (AMD EPYC, Intel Xeon).", "ωB97X-D3(BJ) relaxations and vibrations, and single points in four functionals, in PySCF, 2 runs (2 to 6 atoms): 10 to 35 s each on 4 vCPUs (AMD EPYC).", "search for a reaction's path, with the learned potential OrbMol-v2, 2 runs (13 atoms): 347 to 433 s each on 16 vCPUs (AMD EPYC, Intel Xeon).", "ωB97X-D3(BJ) saddle search and vibrations, and single points in four functionals, in PySCF (13 atoms): 2,155 s on 16 vCPUs (AMD EPYC).", "ωB97X-D3(BJ) relaxation of a complex, its vibrations, and single points in four functionals, in PySCF, 2 runs (13 atoms): 613 to 884 s each on 16 vCPUs (AMD EPYC).", "CCSD(T) in a triple-zeta basis, and MP2 in that and a quadruple-zeta one, in PySCF (13 atoms): 4,723 s on 32 vCPUs (AMD EPYC).", "CCSD(T) in a triple-zeta basis, and MP2 in that and a quadruple-zeta one, in PySCF, 2 runs (7 to 11 atoms): 585 to 1,947 s each on 16 vCPUs (AMD EPYC).", "CCSD(T) in a triple-zeta basis, and MP2 in that and a quadruple-zeta one, in PySCF, 2 runs (2 to 6 atoms): 4 to 22 s each on 4 vCPUs (AMD EPYC)."]}